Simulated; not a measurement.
{"film": "amorphous InGaZnO₄", "defect": "an oxygen vacancy", "series": "Oxygen vacancies in amorphous InGaZnO₄, from site to site", "method": "Plane-wave PAW DFT in our DFT code, at the one k-point (¼, ¼, ¼) and at the film's own fixed lattice. r²SCAN found the structures, with the middle of a smooth cutoff at 330 eV in the searches and then at 540 eV. HSE06, DD-PBE0 and HISS are single points at those structures, at 510 eV. DD-PBE0 has 1/ε∞ = 0.276 of exact exchange, by the film's calculated ε∞, and HISS is a double range-separated hybrid. An even number of electrons was relaxed without spin, and then tested for a lower magnetic state in r²SCAN, but in the hybrids only at saddles with a narrow gap. \"HSE06, relaxed\" is no single point, but has each structure converged again in HSE06. At each charge DFT relaxed starting structures about the site, and for a full shell that stayed there a learned potential proposed more. The lowest form at the site was taken, which needn't be the lowest in the cell. Where hops were searched, it then settled, step by step, into any lower minimum that it reaches with its electrons kept, either over less than 0.2 eV or, if that minimum is no hop away, by a way no higher than its lowest hop. Values are for the settled form unless they say otherwise. A vacancy lies at that O site of the perfect film which is left over when all O are matched to those by the least movement, so it can move while trapped electrons stay on some of the same metals. An ionised one often settles at another site, and its main level then includes that move. Annealing, which wasn't done, would let an ionised one find lower sites and the glass close up further about it, and so raise its levels. A hop moves an O or H by over 1.5 Å to another site, or changes what an H is bonded to. It keeps any trapped electrons at every minimum and saddle on its way, and in r²SCAN has a barrier back of at least 0.15 eV. Its barrier is r²SCAN's highest saddle over the start, with no zero-point energy or correction for images. Where it has several, those within 0.1 eV of that one were tested too, and some lower ones, as where its prefactor is large. Its rate adds the waiting time over any of them that lengthens the wait by a quarter or more in some method. An untested one may still be the slowest. A rate is along that one way, and counts no time in any minimum but the start. A hop's end may fall further. A single hop may be undone, so these aren't the activation energies of diffusion. Climbing-image nudged elastic bands (NEBs) ran towards the likeliest neighbouring minima. A saddle was sought at each hump, and any that converged was relaxed down both sides, until saddles, or NEBs with no hump, joined the two ends, or a few rounds had run. The lowest hops found are given, with each sort of end in turn. Rates are from harmonic transition-state theory with quantum modes and no thermal expansion, times Skodje and Truhlar's tunnelling factor for a parabolic barrier. A prefactor is one saddle's rate divided by exp(−barrier/kT), so it includes the zero-point energy, which the barrier leaves out. Every method's rate has r²SCAN's prefactor, in which any other mode within 15 cm⁻¹ of zero counts as 15. The modes are the whole cell's, at the lower cutoff. Structures and charges are r²SCAN's. In, Ga and Zn count as bonded to O within 2.65, 2.35 and 2.5 Å, and to H within 2.45, 2.2 and 2.25. A bond to O is broken or made if it passes that by 0.15 Å on both sides. Coordinates are in Å from the O, the vacant site, the H or the middle of two H.", "film's_making": "The film is modelled by 8 cubic, periodic and stoichiometric cells of 168 atoms, with no surface and no hydrogen of their own. A learned potential cooled each from a melt, at 10 K/ps from 1,900 to 700 K, at no pressure. r²SCAN relaxed the cells to zero pressure, though a cube keeps a shear stress of about 1 GPa, and aged them: it put a vacancy (neutral, and +2) or a proton at each O, or a hydride beside each metal atom, relaxed, undid that and relaxed again, and kept any form that was over 0.04 eV lower with no O–O or metal–metal bond. A wider search can still find lower ones. A sputtered or ALD film isn't made so, and its structure may differ.", "known_errors": "At 34 sites r²SCAN's search was repeated with twice the effort and another seed. Of their 50 lowest barriers, 37 stayed within 0.05 eV. The rest moved by a median of 24%, and three several-fold, mostly as the defect began in another form. At the full cutoff and with opposite finite differences, 12 hops' r²SCAN prefactors moved by 0.08 of a decade (root mean square; 20%), but the harmonic approximation itself wasn't tested. Converged again in cells eight times as large, in r²SCAN at the lower cutoff, 61 barriers moved by 0.10 eV (root mean square; 12% of their mean), and most where the defect rearranges the film widely. Nine more had saddles whose filled level lay over r²SCAN's conduction edge or within 0.3 eV of it, and at least four of those ionised. Even with their electrons kept at the defect, the nine fell by 25% on average (17% in HSE06 at those structures), and two by over 75%. At the same structures, 31 r²SCAN barriers differed in VASP by 0.05 eV (root mean square; 6%). Against the RPA at the same structures, 36 barriers of defects with H were on average 12% lower in r²SCAN, and 7 to 8% in HSE06 and DD-PBE0, while HISS's scattered by 12%. For 24 of bare vacancies, the root mean square difference was 5% in HSE06 and DD-PBE0, 10% in r²SCAN and 14% in HISS. ", "lab_check": "We found no measured barrier or rate that is known to be this defect's, so these values are unchecked. Models of films' anneals and transistors' drift that were built on like calculations have missed their tests against measurements.", "cell": {"atoms": "In24 Ga24 Zn24 O96", "side_Å": 12.93, "film's_density_g/cm³": 5.84}, "site": "cell 2, site 148 (In2GaZn), an O that was chosen at random, apart from its cell's others", "charges": [{"charge": "+2", "start": {"vacant_O_site_in_the_perfect_film": {"its_metals_(and_how_many_O_each_has)": "Ga at 1.90 Å (5 O), Zn at 2.13 Å (6 O), In at 2.18 Å (6 O), In at 2.25 Å (6 O)", "Bader_charge_e": -1.31, "electron's_potential_energy_over_the_mean_at_O_eV": -0.01}}, "search": "11 relaxations at neighbouring places, 17 NEBs and 13 saddles", "hops": [{"hop": "the vacancy moves", "saddles_on_the_way": 1, "film's_change": {"furthest_move": "O by 2.89 Å", "move_over_0.5_Å": "4 O, 1 Ga and 2 Zn", "bonds_broken": "1 In–O, 3 Ga–O and 2 Zn–O", "bonds_made": "2 In–O, 1 Ga–O and 2 Zn–O"}, "saddle": {"its_unstable_mode_moves_most": "O", "moving_O's_metals": "Ga at 1.88 Å (5 O), Zn at 1.89 Å (4 O)", "atoms_within_3.5_Å_of_the_moving_O_xyz": "O 0.00 0.00 0.00; Ga 0.14 1.48 -1.15; Zn -1.30 -1.16 -0.75; O -0.78 0.54 -2.54; Ga 2.41 -0.59 -1.09; O 2.02 1.19 -1.37; O 0.56 2.73 0.48; O 2.86 -0.46 0.68; In 2.37 1.68 0.89; O -2.05 -2.14 0.78; In -1.07 2.39 1.68; O -1.88 0.75 2.64; O 1.63 -1.55 -2.48; In -0.31 -2.94 1.73; O -0.83 -2.61 -2.13; O -3.05 -0.66 -1.55", "imaginary_wavenumber_cm⁻¹": 130}, "end": {"metals_about_the_emptied_site": "InGaZn"}, "end_over_the_start_eV": {"r²SCAN": -1.06, "HSE06": -1.15, "DD-PBE0": -1.18, "HISS": -1.41, "HSE06, relaxed": -1.15}, "barrier_eV": {"r²SCAN": 0.67, "HSE06": 0.67, "DD-PBE0": 0.68, "HISS": 0.67, "HSE06, relaxed": 0.66}, "barrier's_range_across_methods": {"eV": 0.01, "percent_of_their_mean": 2}, "repeats": [{"method": "Exact exchange with RPA correlation in our DFT code, on r²SCAN's orbitals, with a screening cutoff of 200 eV and at the same k-point and structures. The program warns of so coarse a mesh, but in one InGaZnO₄ cell a 2×2×2 one moved a level and two barriers by under 0.01 eV (about 1% of a barrier).", "barrier_eV": 0.74}], "zero-point_change_eV": 0.0, "rates": {"100 °C": {"prefactor_THz": 3.0, "log10_of_the_rate_per_second": {"r²SCAN": 3.4, "HSE06": 3.5, "DD-PBE0": 3.3, "HISS": 3.4, "HSE06, relaxed": 3.5}, "range_in_decades": 0.2}, "250 °C": {"prefactor_THz": 3.1, "log10_of_the_rate_per_second": {"r²SCAN": 6.0, "HSE06": 6.1, "DD-PBE0": 6.0, "HISS": 6.0, "HSE06, relaxed": 6.1}, "range_in_decades": 0.1}, "400 °C": {"prefactor_THz": 3.1, "log10_of_the_rate_per_second": {"r²SCAN": 7.5, "HSE06": 7.5, "DD-PBE0": 7.4, "HISS": 7.5, "HSE06, relaxed": 7.5}, "range_in_decades": 0.1}}}, {"hop": "the vacancy moves", "saddles_on_the_way": 1, "film's_change": {"furthest_move": "O by 2.53 Å", "move_over_0.5_Å": "6 O, 4 Zn, 1 Ga and 3 In", "bonds_broken": "2 In–O, 1 Ga–O and 3 Zn–O", "bonds_made": "2 In–O, 1 Ga–O and 4 Zn–O"}, "saddle": {"its_unstable_mode_moves_most": "O", "moving_O's_metals": "Zn at 1.84 Å (3 O), In at 1.95 Å (5 O)", "atoms_within_3.5_Å_of_the_moving_O_xyz": "O 0.00 0.00 0.00; Zn 0.63 1.48 0.90; In -1.79 -0.76 -0.15; O 1.46 -0.58 2.33; O 1.56 1.99 -1.39; O -0.78 -2.22 -1.73; Zn 0.84 -2.31 1.84; O -2.93 0.02 1.51; O 2.48 1.78 1.59; O 0.24 3.38 0.67", "imaginary_wavenumber_cm⁻¹": 60}, "end": {"metals_about_the_emptied_site": "InGaZn2"}, "end_over_the_start_eV": {"r²SCAN": 0.39, "HSE06": 0.62, "DD-PBE0": 0.69, "HISS": 0.94}, "barrier_eV": {"r²SCAN": 0.75, "HSE06": 0.89, "DD-PBE0": 0.94, "HISS": 1.09, "HSE06, relaxed": 0.88}, "barrier's_range_across_methods": {"eV": 0.35, "percent_of_their_mean": 38}, "zero-point_change_eV": -0.06, "rates": {"100 °C": {"prefactor_THz": 35.0, "log10_of_the_rate_per_second": {"r²SCAN": 3.4, "HSE06": 1.5, "DD-PBE0": 0.9, "HISS": -1.2, "HSE06, relaxed": 1.6}, "range_in_decades": 4.7}, "250 °C": {"prefactor_THz": 28.0, "log10_of_the_rate_per_second": {"r²SCAN": 6.3, "HSE06": 4.9, "DD-PBE0": 4.4, "HISS": 2.9, "HSE06, relaxed": 4.9}, "range_in_decades": 3.3}, "400 °C": {"prefactor_THz": 26.0, "log10_of_the_rate_per_second": {"r²SCAN": 7.8, "HSE06": 6.8, "DD-PBE0": 6.4, "HISS": 5.2, "HSE06, relaxed": 6.8}, "range_in_decades": 2.6}}, "notes": ["At the end, relaxing in HSE06 led to another structure, with a move of 0.7 Å, so that has no value."]}, {"hop": "the vacancy moves", "saddles_on_the_way": 1, "film's_change": {"furthest_move": "O by 2.50 Å", "move_over_0.5_Å": "4 O, 1 Ga and 3 Zn", "bonds_broken": "3 In–O, 3 Ga–O and 3 Zn–O", "bonds_made": "1 In–O and 4 Zn–O"}, "saddle": {"its_unstable_mode_moves_most": "O", "moving_O's_metals": "Ga at 1.79 Å (4 O), In at 2.08 Å (5 O), Zn at 2.17 Å (6 O), Zn at 2.49 Å (4 O)", "atoms_within_3.5_Å_of_the_moving_O_xyz": "O 0.00 0.00 0.00; Ga 1.49 0.96 0.26; In -0.02 -2.03 -0.44; Zn -2.05 0.54 0.48; Zn -1.27 0.28 -2.12; O -1.89 -1.20 -1.10; O 1.00 2.71 -0.11; O -1.64 2.02 -1.28; O 2.88 0.14 -0.71; O 2.06 1.25 1.99; O -1.77 2.28 1.37; O -0.17 -2.83 1.48; Ga -0.85 3.21 0.05; O -2.75 -0.49 2.01; In -1.09 -1.44 2.96; O 2.12 -2.76 -0.25", "imaginary_wavenumber_cm⁻¹": 85}, "end": {"metals_about_the_emptied_site": "In2GaZn"}, "end_over_the_start_eV": {"r²SCAN": 0.69, "HSE06": 0.74, "DD-PBE0": 0.77, "HISS": 0.79}, "barrier_eV": {"r²SCAN": 0.93, "HSE06": 0.91, "DD-PBE0": 0.92, "HISS": 0.89, "HSE06, relaxed": 0.9}, "barrier's_range_across_methods": {"eV": 0.04, "percent_of_their_mean": 4}, "zero-point_change_eV": 0.0, "rates": {"100 °C": {"prefactor_THz": 9.9, "log10_of_the_rate_per_second": {"r²SCAN": 0.4, "HSE06": 0.7, "DD-PBE0": 0.6, "HISS": 1.0, "HSE06, relaxed": 0.8}, "range_in_decades": 0.5}, "250 °C": {"prefactor_THz": 11.0, "log10_of_the_rate_per_second": {"r²SCAN": 4.1, "HSE06": 4.3, "DD-PBE0": 4.2, "HISS": 4.5, "HSE06, relaxed": 4.4}, "range_in_decades": 0.4}, "400 °C": {"prefactor_THz": 12.0, "log10_of_the_rate_per_second": {"r²SCAN": 6.1, "HSE06": 6.3, "DD-PBE0": 6.2, "HISS": 6.4, "HSE06, relaxed": 6.3}, "range_in_decades": 0.3}}, "notes": ["At the end, relaxing in HSE06 led to another structure, with a move of 0.6 Å, so that has no value."]}]}, {"charge": "0", "start": {"vacant_O_site_in_the_perfect_film": {"its_metals_(and_how_many_O_each_has)": "Ga at 1.90 Å (5 O), Zn at 2.13 Å (6 O), In at 2.18 Å (6 O), In at 2.25 Å (6 O)", "Bader_charge_e": -1.31, "electron's_potential_energy_over_the_mean_at_O_eV": -0.01}, "trapped_electrons": {"of_the_highest_filled_level": "In with 4 O has 26% (and gains 0.81 e), Zn with 4 O has 11% (and gains 0.25 e)", "closest_of_those_metals": "In–Zn at 2.73 Å, against 3.08 in the perfect film"}}, "search": "12 relaxations at neighbouring places, 22 NEBs and 21 saddles", "ionising": "It can give electrons to the conduction band. In r²SCAN the lowest such way found has its top 0.29 eV over the start. That is only an upper bound, and has no rate, since the band lies well over its true edge at this k-point. That way is lower than any hop that was found at this charge, so in r²SCAN it would probably ionise first.", "hops": [{"hop": "the vacancy moves", "saddles_on_the_way": 1, "film's_change": {"furthest_move": "O by 2.40 Å", "move_over_0.5_Å": "3 O and 1 Ga", "bonds_broken": "2 In–O and 1 Ga–O", "bonds_made": "3 In–O, 1 Ga–O and 1 Zn–O"}, "saddle": {"its_unstable_mode_moves_most": "O", "moving_O's_metals": "Ga at 1.80 Å (4 O), In at 2.31 Å (4 O)", "atoms_within_3.5_Å_of_the_moving_O_xyz": "O 0.00 0.00 0.00; Ga 0.19 0.40 -1.75; In 2.24 0.26 0.48; In 0.20 2.81 0.19; Zn -0.34 0.44 2.79; O -0.36 2.18 -1.90; O 1.86 -0.28 -2.38; O -0.37 2.24 2.09; O -1.14 -1.39 2.61; In -2.49 -1.73 1.07; O 2.72 -1.78 -0.13; O -0.61 -0.44 -3.22; O -1.44 -3.11 -0.37; In -1.18 -2.33 -2.30", "imaginary_wavenumber_cm⁻¹": 162}, "end": {"trapped_electrons": {"of_the_highest_filled_level": "In with 3 O has 28% (and gains 0.86 e), Ga with 4 O has 6% (and gains 0.20 e), In with 4 O has 5% (and gains 0.14 e)", "closest_of_those_metals": "In–Ga at 2.97 Å, against 3.14 in the perfect film"}, "metals_about_the_emptied_site": "In2GaZn"}, "end_over_the_start_eV": {"r²SCAN": -0.43, "HSE06": -0.38, "DD-PBE0": -0.38, "HISS": -0.35, "HSE06, relaxed": -0.37}, "barrier_eV": {"r²SCAN": 0.97, "HSE06": 1.25, "DD-PBE0": 1.36, "HISS": 1.68, "HSE06, relaxed": 1.22}, "barrier's_range_across_methods": {"eV": 0.71, "percent_of_their_mean": 55}, "zero-point_change_eV": -0.11, "rates": {"100 °C": {"prefactor_THz": 4200.0, "log10_of_the_rate_per_second": {"DD-PBE0": -2.8, "HISS": -7.1}, "range_in_decades": 4.3}, "250 °C": {"prefactor_THz": 2900.0, "log10_of_the_rate_per_second": {"DD-PBE0": 2.3, "HISS": -0.8}, "range_in_decades": 3.1}, "400 °C": {"prefactor_THz": 2500.0, "log10_of_the_rate_per_second": {"DD-PBE0": 5.2, "HISS": 2.8}, "range_in_decades": 2.4}}, "notes": ["At the saddle, in r²SCAN, HSE06 and relaxed HSE06, the highest filled level lies over the conduction edge or within 0.3 eV of it, so in a larger cell the band may take its electrons.", "Its prefactor is unusually large, as the modes are much softer at the saddle. The harmonic rate may be too high."]}]}], "note_on_the_runs": "A run of rough relaxations has up to four, with the time of all and the steps of the longest.", "run_times": ["rough r²SCAN relaxations of a search, in our DFT code, 6 runs (167 atoms): 176 to 390 s each on 8 vCPUs (AMD EPYC, Intel Xeon).", "rough r²SCAN bands, with their saddles and descents, in our DFT code, 39 runs (167 atoms): 74 to 933 s each on 8 vCPUs (AMD EPYC, Intel Xeon).", "r²SCAN saddle search and single point, in our DFT code, 4 runs (167 atoms): 186 to 304 s each on 8 vCPUs (AMD EPYC).", "single points in HSE06, DD-PBE0, HISS, with the search for lower states, in our DFT code, 2 runs (167 atoms): 43 to 52 s each on one H100.", "HSE06 saddle search and single point, in our DFT code, 2 runs (167 atoms): 31 to 33 s each on one H100.", "r²SCAN relaxation and single point, in our DFT code, 5 runs (167 atoms): 186 to 233 s each on 8 vCPUs (AMD EPYC).", "single points in HSE06, DD-PBE0, HISS, with the search for lower states, in our DFT code, 6 runs (167 atoms): 38 to 108 s each on one H200.", "HSE06 relaxation and single point, in our DFT code, 4 runs (167 atoms): 22 to 25 s each on one H200.", "the whole cell's rough r²SCAN force constants, by finite differences, in our DFT code, 6 runs (167 atoms): 164 to 202 s each on one H200.", "HSE06 saddle search and single point, in our DFT code, 2 runs (167 atoms): 38 to 43 s each on one H200.", "single point with r²SCAN, then the RPA, in our DFT code (167 atoms): 96 s on one H100.", "single point with r²SCAN, then the RPA, in our DFT code, 2 runs (167 atoms): 92 to 96 s each on one H200."]}